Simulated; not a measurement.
{"material": "Pbca HfO₂(001) on Ia-3 Lu₂O₃(100)", "family": "junctions of semiconductors and insulators", "design": {"substrate": "Lu2O3", "film": "HfO2 Pbca", "fit": 1}, "method": "One abrupt interface between two stoichiometric slabs in vacuum, at 0 K, with the film strained to the substrate. Indices are on the axes of each space group's standard setting. Each crystal was relaxed beforehand in r²SCAN+rVV10 in VASP. The learned potential PET-MAD ranked its faces and endings, and with D3 chose the arrangement, and but for magnetic metals and some other magnets set the film's thinning and inner displacements and each slab's far face, which DFT holds as they are. r²SCAN+rVV10 in our DFT code (PAW, 480 eV, dipole correction) relaxed up to 6 Å on each side of the interface, and the same atoms of each slab alone, for up to three pairs of endings. The values are those of the pair with the highest work of separation less the cost of its two cuts, which is the potential's less what the bare slabs gain in DFT. Band edges are those of the unstrained bulk crystals in HSE06, plus any spin–orbit shift from r²SCAN in VASP, lined up by the atoms' potentials in each slab's middle, and followed to the interface along any field there.", "check_against_measurements": {"summary": "The valence offsets were compared with published measurements on 103 pairs, whatever face was measured, and the conduction offsets on 40, many of them derived from measured gaps. They were 0.91 and 0.93 eV off (root mean square). Half of the valence offsets were within 0.38 eV, but 19 missed by over 1 eV, and the worst by 3.9 eV. Sorted afterwards, those with a face that is said to be made neutral by a partly filled plane, or with a warning of a field, did no better than predicting no change, and those with a gap of over 6 eV were about 1.2 eV off. The work and the dipole are unchecked. About a fifth of the library was added after this comparison: most of its magnets, ordered alloys and semimetals, every crystal of over 24 atoms, and those with Pr, Nd or a noble gas.", "properties": {"valence offset": {"bar": "missed, with a mean error in a change of 0.92 eV, against a bar of 0.35 and 1.76 for predicting no change", "least_change_taken_as_resolved": "0.95 eV"}, "conduction offset": {"bar": "missed, with a mean error in a change of 0.70 eV, against a bar of 0.35 and 1.42 for predicting no change", "least_change_taken_as_resolved": "0.95 eV"}}}, "warnings": ["The 4f electrons of Lu are held in the core, as for a trivalent atom, by pslibrary's PAW files with an added f projector that was set by agreement with VASP.", "Only those faces of Lu₂O₃ that have small cells were tried, so it may have one of lower energy.", "Nothing tests how far the two crystals would react in time, or whether this interface could be grown. Other faces, endings or oxygen contents can give very different values."], "caution": "Some of these results are doubtful; see the notes after them.", "substrate": {"formula": "Lu2O3", "space_group": "Ia-3", "face": "(100)", "cells_in_the_ending": 1, "outer_planes_before_relaxing": "O₂, Lu₂ at 1.2 Å, Lu₂ at 1.6 Å, O₆ at 2.4 Å (the cut goes through a plane of O₈, and leaves it partly filled, with O₂)", "on_the_relaxed_bare_face": "each element's outermost atom lies at a depth of 0.0 Å for O and 1.1 Å for Lu", "hse06_gap_eV": 5.72, "r2scan_rvv10_gap_without_spin_orbit_coupling_eV": 4.64, "spin_orbit_coupling_included": true, "bare_ionisation_energy_eV": 7.8, "bare_electron_affinity_eV": 2.09}, "film": {"formula": "HfO2", "space_group": "Pbca", "face": "(001)", "cells_in_the_ending": 1, "outer_planes_before_relaxing": "O₂, O₂ at 0.6 Å, Hf₂ at 1.1 Å, Hf₂ at 1.4 Å (the cut goes through a plane of O₄, and leaves it partly filled, with O₂)", "on_the_relaxed_bare_face": "each element's outermost atom lies at a depth of 0.0 Å for O and 1.0 Å for Hf", "note": "The lattice lengths are the unstrained crystal's, and the bare levels the strained film's.", "hse06_gap_eV": 6.01, "r2scan_rvv10_gap_without_spin_orbit_coupling_eV": 4.88, "spin_orbit_coupling_included": true, "bare_ionisation_energy_eV": 9.24, "bare_electron_affinity_eV": 3.23}, "fit": "2 cells of HfO₂(001) on 1 of Lu₂O₃(100), with [010] along [001], in 104.8 Å² and 328 atoms; the film is strained by +2.7% and +1.6% in the plane and −1.4% along its normal", "values": {"valence_offset_eV": -0.97, "conduction_offset_eV": -0.68, "work_of_separation_J_per_m2": 2.19, "shortest_distance_across_A": 2.04, "interface_dipole_eV": 0.46, "alignment": "staggered (type II), with the lower conduction edge in HfO₂ and the higher valence edge in Lu₂O₃"}, "standard_errors": {}, "definitions": {"valence_offset_eV": "The film's valence edge less the substrate's.", "conduction_offset_eV": "The film's conduction edge less the substrate's.", "work_of_separation_J_per_m2": "The energy to part the interface into two relaxed slabs, with the film still strained.", "shortest_distance_across_A": "The shortest distance between an atom of the substrate and one of the film.", "interface_dipole_eV": "How far joining raises the film's levels against the substrate's, from where a common vacuum level puts them."}, "search": ["the learned potential PET-MAD, with D3's dispersion, relaxed 48 placings of 2 pairs of endings, and has a work of separation of 2.22 J/m² for this one", "Lu₂O₃ ends, before relaxing and in one cell of its face, in O₂, Lu₂ at 1.2 Å, Lu₂ at 1.6 Å, O₆ at 2.4 Å (the cut goes through a plane of O₈, and leaves it partly filled, with O₂)", "HfO₂ ends, before relaxing and in one cell of its face, in O₂, O₂ at 0.6 Å, Hf₂ at 1.1 Å, Hf₂ at 1.4 Å (the cut goes through a plane of O₄, and leaves it partly filled, with O₂)"], "other_endings": ["in the same DFT with Lu₂O₃ ending in O, Lu₂ at 1.2 Å, Lu₂ at 1.6 Å, O₇ at 2.4 Å (the cut goes through a plane of O₈, and leaves it partly filled, with O), which ranks 0.55 J/m² behind: valence offset −3.22 eV, conduction offset −2.92 eV, dipole +0.13 eV and work of separation 1.71 J/m², with a bare ionisation energy of 5.89 eV for Lu₂O₃ and Hf–O nearest across (its joined cell's furthest atom, of O, moved 0.75 Å; less sure, for states deep in a bare slab's gap)"], "bonding": "shortest distance across 2.04 Å (Hf–O, the film's atom first); contacts within 1.17 times their covalent radii and 0.7 Å of both atoms' shortest: Hf–O 3.8 per nm² at 2.04–2.19 Å, O–Lu 7.6 per nm² at 2.19–2.68 Å", "structure": {"cell_A": [[10.239, 0.0, 0.0], [0.0, 10.239, 0.0], [0.0, 0.0, 53.76]], "symbols": "O O Lu Lu Lu Lu O O O O O O O O O O Lu Lu Lu Lu Lu Lu Lu Lu O O O O O O O O O O O O Lu Lu Lu Lu Lu Lu Lu Lu O O O O O O O O O O O O Lu Lu Lu Lu Lu Lu Lu Lu O O O O O O O O O O O O Lu Lu Lu Lu Lu Lu Lu Lu O O O O O O O O O O O O Lu Lu Lu Lu Lu Lu Lu Lu O O O O O O O O O O O O Lu Lu Lu Lu Lu Lu Lu Lu O O O O O O O O O O O O Lu Lu Lu Lu Lu Lu Lu Lu O O O O O O O O O O Lu Lu Lu Lu O O O O O O Hf Hf Hf Hf O O O O O O O O Hf Hf Hf Hf O O O O O O O O Hf Hf Hf Hf O O O O O O O O Hf Hf Hf Hf O O O O O O O O Hf Hf Hf Hf O O O O O O O O Hf Hf Hf Hf O O O O O O O O Hf Hf Hf Hf O O O O O O O O Hf Hf Hf Hf O O O O O O O O Hf Hf Hf Hf O O O O O O O O Hf Hf Hf Hf O O O O O O O O Hf Hf Hf Hf O O O O O O O O Hf Hf Hf Hf O O O O O O O O Hf Hf Hf Hf O O O O O O O O Hf Hf Hf Hf O O O O", "substrate_atoms": 160, "positions_from_the_learned_potential_A": [[8.83, 6.4, 6.51], [6.52, 3.85, 6.52], [5.66, 2.55, 7.75], [9.7, 7.69, 7.75], [2.56, 0.0, 8.14], [7.68, 5.13, 7.66], [1.32, 8.5, 8.54], [9.05, 3.71, 8.81], [6.3, 6.54, 8.81], [3.8, 1.75, 8.54], [8.67, 9.15, 8.82], [6.69, 1.09, 8.83], [6.23, 3.75, 9.36], [1.27, 1.06, 9.32], [9.13, 6.49, 9.35], [3.85, 9.19, 9.32], [7.54, 7.77, 10.05], [7.82, 2.48, 10.05], [2.59, 2.45, 10.24], [2.53, 7.8, 10.24], [5.23, 0.36, 10.16], [9.99, 4.84, 10.28], [10.13, 9.89, 10.16], [5.37, 5.4, 10.28], [9.19, 1.2, 11.24], [3.98, 3.89, 11.2], [6.17, 9.04, 11.24], [1.14, 6.35, 11.19], [3.57, 1.12, 11.52], [1.54, 9.12, 11.52], [6.74, 6.27, 11.6], [8.62, 3.98, 11.61], [3.92, 6.67, 11.49], [6.39, 1.57, 11.67], [8.97, 8.68, 11.67], [1.2, 3.57, 11.49], [2.56, 5.12, 12.38], [7.68, 0.0, 12.45], [9.9, 2.55, 12.77], [0.3, 7.68, 12.76], [5.46, 7.69, 12.77], [4.81, 2.56, 12.76], [7.68, 5.12, 13.16], [2.56, 0.0, 13.12], [6.35, 3.56, 13.9], [3.89, 8.68, 13.9], [1.23, 1.56, 13.9], [9.01, 6.68, 13.9], [6.68, 9.13, 14.02], [8.68, 1.11, 14.02], [3.56, 4.01, 14.02], [1.56, 6.23, 14.02], [1.11, 9.01, 14.36], [6.23, 6.35, 14.36], [4.01, 1.23, 14.36], [9.13, 3.89, 14.36], [2.56, 2.56, 15.35], [2.56, 7.68, 15.35], [7.68, 7.68, 15.35], [7.68, 2.56, 15.35], [0.0, 5.46, 15.35], [5.12, 9.9, 15.35], [5.12, 4.78, 15.35], [0.0, 0.34, 15.35], [4.01, 6.35, 16.35], [9.13, 9.01, 16.35], [1.11, 3.89, 16.35], [6.23, 1.23, 16.35], [8.68, 6.23, 16.68], [6.68, 4.01, 16.68], [1.56, 1.11, 16.68], [3.56, 9.13, 16.68], [9.01, 1.56, 16.8], [1.23, 6.68, 16.8], [3.89, 3.56, 16.8], [6.35, 8.68, 16.8], [7.68, 0.0, 17.58], [2.56, 5.12, 17.58], [4.78, 7.68, 17.91], [5.46, 2.56, 17.91], [0.34, 2.56, 17.91], [9.9, 7.68, 17.91], [2.56, 0.0, 18.25], [7.68, 5.12, 18.25], [1.23, 8.68, 19.02], [9.01, 3.56, 19.02], [6.35, 6.68, 19.02], [3.89, 1.56, 19.02], [1.56, 4.01, 19.14], [3.56, 6.23, 19.14], [8.68, 9.13, 19.14], [6.68, 1.11, 19.14], [6.23, 3.89, 19.48], [1.11, 1.23, 19.48], [9.13, 6.35, 19.48], [4.01, 9.01, 19.48], [7.68, 7.68, 20.47], [7.68, 2.56, 20.47], [2.56, 2.56, 20.47], [2.56, 7.68, 20.47], [5.12, 0.34, 20.47], [0.0, 4.78, 20.47], [0.0, 9.9, 20.47], [5.12, 5.46, 20.47], [9.13, 1.23, 21.47], [4.01, 3.89, 21.47], [6.23, 9.01, 21.47], [1.11, 6.35, 21.47], [3.56, 1.11, 21.8], [1.56, 9.13, 21.8], [6.68, 6.23, 21.8], [8.68, 4.01, 21.8], [3.89, 6.68, 21.92], [6.35, 1.56, 21.92], [9.01, 8.68, 21.92], [1.23, 3.56, 21.92], [2.55, 5.12, 22.68], [7.68, 0.0, 22.67], [9.92, 2.56, 23.08], [0.35, 7.66, 23.08], [5.44, 7.69, 23.06], [4.76, 2.57, 23.08], [7.69, 5.13, 23.47], [2.55, 0.01, 23.41], [6.3, 3.61, 24.31], [3.88, 8.68, 24.14], [1.25, 1.59, 24.17], [9.07, 6.63, 24.36], [6.7, 9.15, 24.25], [8.65, 1.11, 24.24], [3.47, 4.0, 24.24], [1.61, 6.21, 24.27], [1.07, 9.02, 24.58], [6.26, 6.38, 24.62], [4.04, 1.24, 24.61], [9.13, 3.87, 24.68], [2.63, 2.47, 25.85], [2.49, 7.79, 25.78], [7.69, 7.84, 25.56], [7.65, 2.39, 25.56], [0.25, 5.39, 25.68], [5.11, 9.94, 25.65], [4.86, 4.88, 25.53], [0.02, 0.32, 25.67], [4.0, 6.45, 26.7], [8.99, 9.11, 26.61], [1.14, 3.85, 26.94], [6.37, 1.11, 26.66], [1.45, 1.1, 26.95], [3.63, 9.18, 26.91], [8.97, 1.63, 26.99], [1.26, 6.61, 27.02], [3.96, 3.71, 26.95], [6.36, 8.56, 27.02], [7.67, 10.19, 27.87], [2.66, 5.16, 28.03], [4.73, 7.95, 28.17], [0.22, 2.31, 28.22], [9.24, 3.75, 29.47], [4.01, 6.3, 29.48], [9.02, 6.26, 47.25], [3.9, 3.92, 47.24], [6.15, 6.55, 47.04], [1.03, 8.74, 47.03], [10.22, 5.1, 46.22], [5.1, 5.07, 46.22], [7.7, 7.3, 46.08], [2.58, 8.0, 46.08], [1.63, 6.1, 45.62], [6.75, 4.07, 45.62], [9.11, 6.28, 44.76], [4.0, 9.02, 44.76], [9.13, 3.71, 45.02], [4.0, 6.47, 45.02], [1.53, 8.61, 44.37], [6.65, 6.69, 44.37], [7.77, 4.96, 43.84], [2.65, 5.22, 43.84], [10.14, 7.62, 43.48], [5.02, 7.68, 43.47], [6.02, 4.33, 42.95], [0.9, 5.84, 42.95], [8.76, 8.87, 42.44], [3.64, 6.42, 42.44], [8.7, 6.3, 42.26], [3.58, 3.87, 42.26], [6.0, 6.97, 41.72], [0.88, 8.32, 41.72], [10.14, 5.06, 41.23], [5.01, 5.11, 41.23], [7.76, 7.67, 40.88], [2.64, 7.62, 40.88], [1.65, 5.76, 40.39], [6.77, 4.41, 40.4], [9.16, 6.37, 39.82], [4.04, 8.92, 39.82], [9.16, 3.81, 39.72], [4.04, 6.36, 39.72], [1.65, 8.32, 39.15], [6.77, 6.97, 39.15], [7.75, 5.11, 38.66], [2.64, 5.06, 38.66], [10.13, 7.62, 38.31], [5.01, 7.67, 38.31], [6.0, 4.41, 37.83], [0.88, 5.76, 37.82], [8.73, 8.92, 37.25], [3.61, 6.37, 37.25], [8.73, 6.36, 37.15], [3.61, 3.81, 37.15], [6.0, 6.97, 36.58], [0.88, 8.32, 36.58], [10.14, 5.06, 36.09], [5.01, 5.11, 36.09], [7.76, 7.67, 35.74], [2.64, 7.62, 35.74], [1.65, 5.76, 35.25], [6.77, 4.41, 35.26], [9.2, 6.42, 34.68], [4.08, 8.87, 34.71], [9.13, 3.86, 34.55], [4.0, 6.31, 34.57], [1.62, 8.39, 34.01], [6.75, 6.92, 34.02], [7.7, 5.11, 33.5], [2.57, 5.05, 33.52], [10.14, 7.65, 33.12], [4.98, 7.5, 33.17], [6.02, 4.28, 32.63], [0.98, 6.0, 32.58], [8.77, 9.02, 31.96], [3.59, 6.27, 32.09], [8.71, 6.42, 32.12], [3.63, 3.73, 32.16], [5.95, 6.7, 31.38], [0.92, 8.58, 31.29], [9.89, 5.31, 30.63], [4.84, 4.87, 30.76], [7.58, 7.7, 30.83], [2.6, 7.47, 30.72], [1.36, 6.05, 29.88], [6.37, 3.93, 29.95], [8.67, 6.68, 29.61], [3.67, 8.97, 29.77], [9.02, 1.14, 47.25], [3.9, 9.04, 47.24], [6.15, 1.43, 47.04], [1.03, 3.62, 47.03], [10.22, 10.22, 46.22], [5.1, 10.19, 46.22], [7.7, 2.18, 46.08], [2.58, 2.88, 46.08], [1.63, 0.98, 45.62], [6.75, 9.19, 45.62], [9.11, 1.16, 44.76], [4.0, 3.9, 44.76], [9.13, 8.83, 45.02], [4.0, 1.35, 45.02], [1.53, 3.49, 44.37], [6.65, 1.57, 44.37], [7.77, 10.08, 43.84], [2.65, 0.1, 43.84], [10.14, 2.5, 43.48], [5.02, 2.56, 43.47], [6.02, 9.45, 42.95], [0.9, 0.72, 42.95], [8.76, 3.75, 42.44], [3.64, 1.3, 42.44], [8.7, 1.18, 42.26], [3.58, 8.99, 42.26], [6.0, 1.85, 41.72], [0.88, 3.2, 41.72], [10.14, 10.18, 41.23], [5.01, 10.23, 41.23], [7.76, 2.55, 40.88], [2.64, 2.5, 40.88], [1.65, 0.64, 40.39], [6.77, 9.53, 40.4], [9.16, 1.25, 39.82], [4.04, 3.8, 39.82], [9.16, 8.93, 39.72], [4.04, 1.24, 39.72], [1.65, 3.2, 39.15], [6.77, 1.85, 39.15], [7.75, 10.23, 38.66], [2.64, 10.18, 38.66], [10.13, 2.5, 38.31], [5.01, 2.55, 38.31], [6.0, 9.53, 37.83], [0.88, 0.64, 37.82], [8.73, 3.8, 37.25], [3.61, 1.25, 37.25], [8.73, 1.24, 37.15], [3.61, 8.93, 37.15], [6.0, 1.85, 36.58], [0.88, 3.2, 36.58], [10.14, 10.18, 36.09], [5.01, 10.23, 36.09], [7.76, 2.55, 35.74], [2.64, 2.5, 35.74], [1.65, 0.64, 35.25], [6.77, 9.53, 35.26], [9.18, 1.28, 34.68], [4.07, 3.74, 34.7], [9.14, 8.97, 34.52], [4.04, 1.2, 34.52], [1.62, 3.25, 34.04], [6.78, 1.8, 33.99], [7.79, 0.01, 33.51], [2.66, 10.16, 33.53], [10.08, 2.66, 33.15], [5.06, 2.5, 33.12], [6.18, 9.23, 32.53], [1.07, 0.92, 32.54], [8.64, 3.87, 32.04], [3.68, 1.13, 31.96], [8.82, 1.34, 32.1], [3.66, 8.82, 32.2], [6.09, 1.54, 31.3], [0.85, 3.52, 31.51], [10.17, 0.16, 30.99], [5.04, 9.97, 31.02], [7.78, 2.67, 30.58], [2.42, 2.49, 30.94], [1.26, 1.21, 29.86], [6.47, 9.12, 29.73], [8.75, 0.95, 29.61], [3.29, 3.69, 29.68]], "relaxed_positions_A": [[8.83, 6.4, 6.51], [6.52, 3.85, 6.52], [5.66, 2.55, 7.75], [9.7, 7.69, 7.75], [2.56, 0.0, 8.14], [7.68, 5.13, 7.66], [1.32, 8.5, 8.54], [9.05, 3.71, 8.81], [6.3, 6.54, 8.81], [3.8, 1.75, 8.54], [8.67, 9.15, 8.82], [6.69, 1.09, 8.83], [6.23, 3.75, 9.36], [1.27, 1.06, 9.32], [9.13, 6.49, 9.35], [3.85, 9.19, 9.32], [7.54, 7.77, 10.05], [7.82, 2.48, 10.05], [2.59, 2.45, 10.24], [2.53, 7.8, 10.24], [5.23, 0.36, 10.16], [9.99, 4.84, 10.28], [10.13, 9.89, 10.16], [5.37, 5.4, 10.28], [9.19, 1.2, 11.24], [3.98, 3.89, 11.2], [6.17, 9.04, 11.24], [1.14, 6.35, 11.19], [3.57, 1.12, 11.52], [1.54, 9.12, 11.52], [6.74, 6.27, 11.6], [8.62, 3.98, 11.61], [3.92, 6.67, 11.49], [6.39, 1.57, 11.67], [8.97, 8.68, 11.67], [1.2, 3.57, 11.49], [2.56, 5.12, 12.38], [7.68, 0.0, 12.45], [9.9, 2.55, 12.77], [0.3, 7.68, 12.76], [5.46, 7.69, 12.77], [4.81, 2.56, 12.76], [7.68, 5.12, 13.16], [2.56, 0.0, 13.12], [6.35, 3.56, 13.9], [3.89, 8.68, 13.9], [1.23, 1.56, 13.9], [9.01, 6.68, 13.9], [6.68, 9.13, 14.02], [8.68, 1.11, 14.02], [3.56, 4.01, 14.02], [1.56, 6.23, 14.02], [1.11, 9.01, 14.36], [6.23, 6.35, 14.36], [4.01, 1.23, 14.36], [9.13, 3.89, 14.36], [2.56, 2.56, 15.35], [2.56, 7.68, 15.35], [7.68, 7.68, 15.35], [7.68, 2.56, 15.35], [0.0, 5.46, 15.35], [5.12, 9.9, 15.35], [5.12, 4.78, 15.35], [0.0, 0.34, 15.35], [4.01, 6.35, 16.35], [9.13, 9.01, 16.35], [1.11, 3.89, 16.35], [6.23, 1.23, 16.35], [8.68, 6.23, 16.68], [6.68, 4.01, 16.68], [1.56, 1.11, 16.68], [3.56, 9.13, 16.68], [9.01, 1.56, 16.8], [1.23, 6.68, 16.8], [3.89, 3.56, 16.8], [6.35, 8.68, 16.8], [7.68, 0.0, 17.58], [2.56, 5.12, 17.58], [4.78, 7.68, 17.91], [5.46, 2.56, 17.91], [0.34, 2.56, 17.91], [9.9, 7.68, 17.91], [2.56, 0.0, 18.25], [7.68, 5.12, 18.25], [1.23, 8.68, 19.02], [9.01, 3.56, 19.02], [6.35, 6.68, 19.02], [3.89, 1.56, 19.02], [1.56, 4.01, 19.14], [3.56, 6.23, 19.14], [8.68, 9.13, 19.14], [6.68, 1.11, 19.14], [6.23, 3.89, 19.48], [1.11, 1.23, 19.48], [9.13, 6.35, 19.48], [4.01, 9.01, 19.48], [7.68, 7.68, 20.47], [7.68, 2.56, 20.47], [2.56, 2.56, 20.47], [2.56, 7.68, 20.47], [5.12, 0.34, 20.47], [0.0, 4.78, 20.47], [0.0, 9.9, 20.47], [5.12, 5.46, 20.47], [9.13, 1.23, 21.47], [4.01, 3.89, 21.47], [6.23, 9.01, 21.47], [1.11, 6.35, 21.47], [3.56, 1.11, 21.8], [1.56, 9.13, 21.8], [6.68, 6.23, 21.8], [8.68, 4.01, 21.8], [3.89, 6.68, 21.92], [6.35, 1.56, 21.92], [9.01, 8.68, 21.92], [1.23, 3.56, 21.92], [2.55, 5.12, 22.64], [7.68, 0.0, 22.64], [9.92, 2.56, 23.04], [0.35, 7.68, 23.05], [5.44, 7.69, 23.03], [4.75, 2.56, 23.05], [7.69, 5.13, 23.45], [2.55, 0.01, 23.38], [6.29, 3.62, 24.29], [3.88, 8.69, 24.1], [1.24, 1.58, 24.15], [9.08, 6.63, 24.34], [6.69, 9.15, 24.21], [8.66, 1.1, 24.2], [3.47, 3.99, 24.21], [1.62, 6.23, 24.23], [1.09, 9.01, 24.56], [6.26, 6.38, 24.61], [4.01, 1.25, 24.59], [9.12, 3.87, 24.65], [2.61, 2.48, 25.77], [2.51, 7.77, 25.69], [7.68, 7.86, 25.5], [7.66, 2.38, 25.49], [0.27, 5.39, 25.6], [5.1, 9.93, 25.58], [4.86, 4.87, 25.49], [0.02, 0.32, 25.6], [4.0, 6.44, 26.67], [8.97, 9.15, 26.54], [1.14, 3.86, 26.89], [6.38, 1.09, 26.56], [1.43, 1.14, 26.89], [3.64, 9.15, 26.84], [8.96, 1.64, 26.94], [1.29, 6.59, 26.94], [3.92, 3.72, 26.89], [6.37, 8.57, 26.97], [7.66, 10.21, 27.78], [2.66, 5.17, 27.93], [4.73, 7.94, 28.08], [0.23, 2.33, 28.12], [9.29, 3.73, 29.48], [4.01, 6.3, 29.43], [9.02, 6.26, 47.19], [3.91, 3.91, 47.18], [6.16, 6.55, 46.98], [1.04, 8.74, 46.97], [10.23, 5.1, 46.16], [5.11, 5.07, 46.16], [7.71, 7.29, 46.02], [2.59, 8.0, 46.02], [1.63, 6.1, 45.56], [6.75, 4.07, 45.56], [9.12, 6.27, 44.7], [4.0, 9.02, 44.7], [9.13, 3.71, 44.96], [4.01, 6.46, 44.96], [1.54, 8.6, 44.31], [6.66, 6.68, 44.31], [7.78, 4.95, 43.78], [2.66, 5.22, 43.78], [10.14, 7.62, 43.42], [5.02, 7.67, 43.41], [6.03, 4.33, 42.89], [0.91, 5.84, 42.89], [8.77, 8.87, 42.38], [3.65, 6.42, 42.38], [8.7, 6.3, 42.2], [3.58, 3.87, 42.2], [6.01, 6.97, 41.66], [0.89, 8.32, 41.66], [10.14, 5.06, 41.17], [5.02, 5.1, 41.17], [7.76, 7.66, 40.82], [2.64, 7.62, 40.82], [1.66, 5.76, 40.33], [6.78, 4.41, 40.34], [9.16, 6.37, 39.76], [4.04, 8.92, 39.76], [9.16, 3.81, 39.66], [4.04, 6.36, 39.66], [1.66, 8.32, 39.09], [6.78, 6.97, 39.09], [7.76, 5.1, 38.6], [2.64, 5.06, 38.6], [10.14, 7.62, 38.25], [5.02, 7.66, 38.25], [6.01, 4.41, 37.77], [0.89, 5.76, 37.76], [8.74, 8.92, 37.19], [3.62, 6.36, 37.19], [8.74, 6.36, 37.09], [3.62, 3.8, 37.09], [6.01, 6.97, 36.52], [0.89, 8.32, 36.52], [10.14, 5.06, 36.03], [5.02, 5.1, 36.03], [7.76, 7.66, 35.68], [2.64, 7.62, 35.68], [1.66, 5.76, 35.19], [6.78, 4.41, 35.2], [9.21, 6.43, 34.64], [4.08, 8.87, 34.66], [9.14, 3.86, 34.51], [4.01, 6.3, 34.51], [1.64, 8.38, 33.95], [6.76, 6.93, 33.97], [7.7, 5.11, 33.44], [2.56, 5.04, 33.45], [10.15, 7.67, 33.06], [4.99, 7.49, 33.11], [6.02, 4.29, 32.59], [0.97, 6.0, 32.53], [8.77, 9.02, 31.92], [3.58, 6.26, 32.04], [8.71, 6.43, 32.08], [3.65, 3.72, 32.11], [5.95, 6.71, 31.34], [0.92, 8.58, 31.22], [9.92, 5.31, 30.6], [4.83, 4.87, 30.69], [7.58, 7.7, 30.77], [2.62, 7.47, 30.65], [1.37, 6.04, 29.83], [6.38, 3.93, 29.9], [8.68, 6.66, 29.59], [3.7, 8.96, 29.72], [9.02, 1.14, 47.19], [3.91, 9.03, 47.18], [6.16, 1.43, 46.98], [1.04, 3.62, 46.97], [10.23, 10.22, 46.16], [5.11, 10.19, 46.16], [7.71, 2.17, 46.02], [2.59, 2.88, 46.02], [1.63, 0.98, 45.56], [6.75, 9.19, 45.56], [9.12, 1.16, 44.7], [4.0, 3.9, 44.7], [9.13, 8.83, 44.96], [4.01, 1.34, 44.96], [1.54, 3.48, 44.31], [6.66, 1.56, 44.31], [7.78, 10.07, 43.78], [2.66, 0.1, 43.78], [10.14, 2.5, 43.42], [5.02, 2.55, 43.41], [6.03, 9.45, 42.89], [0.91, 0.72, 42.89], [8.77, 3.75, 42.38], [3.65, 1.3, 42.38], [8.7, 1.18, 42.2], [3.58, 8.99, 42.2], [6.01, 1.85, 41.66], [0.89, 3.2, 41.66], [10.14, 10.18, 41.17], [5.02, 10.22, 41.17], [7.76, 2.54, 40.82], [2.64, 2.5, 40.82], [1.66, 0.64, 40.33], [6.78, 9.53, 40.34], [9.16, 1.25, 39.76], [4.04, 3.8, 39.76], [9.16, 8.93, 39.66], [4.04, 1.24, 39.66], [1.66, 3.2, 39.09], [6.78, 1.85, 39.09], [7.76, 10.22, 38.6], [2.64, 10.18, 38.6], [10.14, 2.5, 38.25], [5.02, 2.54, 38.25], [6.01, 9.53, 37.77], [0.89, 0.64, 37.76], [8.74, 3.8, 37.19], [3.62, 1.25, 37.19], [8.74, 1.24, 37.09], [3.62, 8.92, 37.09], [6.01, 1.85, 36.52], [0.89, 3.2, 36.52], [10.14, 10.18, 36.03], [5.02, 10.22, 36.03], [7.76, 2.54, 35.68], [2.64, 2.5, 35.68], [1.66, 0.64, 35.19], [6.78, 9.53, 35.2], [9.19, 1.28, 34.63], [4.08, 3.74, 34.65], [9.15, 8.98, 34.46], [4.05, 1.19, 34.45], [1.64, 3.23, 33.99], [6.8, 1.81, 33.94], [7.79, 0.01, 33.44], [2.66, 10.16, 33.46], [10.09, 2.66, 33.1], [5.07, 2.49, 33.05], [6.17, 9.24, 32.49], [1.06, 0.9, 32.49], [8.65, 3.87, 32.01], [3.67, 1.12, 31.9], [8.83, 1.35, 32.04], [3.67, 8.81, 32.14], [6.08, 1.55, 31.29], [0.88, 3.55, 31.51], [10.17, 0.16, 30.9], [5.05, 9.97, 30.95], [7.81, 2.67, 30.52], [2.42, 2.5, 30.87], [1.22, 1.26, 29.81], [6.5, 9.14, 29.69], [8.72, 0.94, 29.56], [3.29, 3.7, 29.63]], "largest_force_eV_per_A": 0.014}, "notes_on_the_results": {"known_limit": "Where our DFT code holds a lanthanide's 4f shell in the core, it uses pslibrary's PAW files with an added f projector. That projector was set by agreement with VASP, so a repeat in VASP isn't wholly independent. ", "warnings": ["Alone, the slab of Lu₂O₃ has states deep in its gap, as a face that isn't fully reconstructed does. Its bare levels, the dipole and the work may therefore be far from a real surface's, and so may the line-up where the crystals hardly bond.", "HfO₂'s bare levels, and so the dipole, are those of its partly filled plane, and may be far from a real surface's. So may the line-up, where the crystals hardly bond.", "The joined cell has rearranged, moving an atom of O in Lu₂O₃ by 2.5 Å, and another search could end elsewhere.", "The crystals have begun to react or mix, and the values include that. These atoms have lost at least half of their shortest bonds to their own crystal, and are bonded to the other: 1 O of Lu₂O₃ (from Lu to Hf)."]}, "run_times": ["structure search with the learned potential PET-MAD and D3 (328 atoms): 1,721 s on 16 vCPUs (AMD EPYC).", "r²SCAN+rVV10 potentials and edges of a bulk crystal in our DFT code (40 atoms): 13 s on 16 vCPUs (AMD EPYC).", "HSE06 band edges of a bulk crystal in our DFT code (40 atoms): 102 s on 60 vCPUs (AMD EPYC).", "r²SCAN+rVV10 potentials and edges of a bulk crystal in our DFT code (24 atoms): 12 s on 16 vCPUs (Intel Xeon).", "HSE06 band edges of a bulk crystal in our DFT code (24 atoms): 25 s on 60 vCPUs (AMD EPYC).", "r²SCAN+rVV10 relaxation of a slab in our DFT code, 7 runs (160 to 328 atoms): 629 to 25,633 s each on 16 vCPUs (AMD EPYC, Intel Xeon).", "r²SCAN+rVV10 single point of a slab in our DFT code, 4 runs (160 to 328 atoms): 435 to 5,245 s each on 16 vCPUs (AMD EPYC, Intel Xeon).", "r²SCAN+rVV10 relaxation of a slab in our DFT code (168 atoms): 541 s on 16 vCPUs (Intel Xeon).", "r²SCAN+rVV10 single point of a slab in our DFT code (168 atoms): 102 s on 16 vCPUs (AMD EPYC)."]}